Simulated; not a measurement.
{"material": "amorphous Si₁₉Ga₁₄Ge₇Se₆₀", "family": "chalcogenide glasses", "design": {"Ge": 7, "As": 0, "Sb": 0, "Si": 19, "Ga": 14, "chalcogens": {"Se": 100}}, "nominal_atomic_percent": {"Si": 19, "Ga": 14, "Ge": 7, "Se": 60.0}, "method": "One small cell of this glass, which a learned potential quenched from the melt. r²SCAN-D3 in the DFT code relaxed the atoms without spin, in a cell whose volume the potential had set, and HSE06 was run on the result. A gap lies between a cell's highest filled and lowest empty levels at Γ. The gap without tail states leaves about four orbitals per hundred atoms out of each band. The formation energy is from the elements' crystals, with no correction. The quench is many orders of magnitude faster than any real melt's, and the glass has no hydrogen or pores, so a deposited film may be denser or lighter. This composition may crystallise or unmix when it is really melted. In tests r²SCAN-D3 lowered the potential's resting cells by 20 to 75 meV/atom, so the potential's structures are approximate.", "check_against_measurements": "None of these values has been checked against measurements.", "atoms_in_the_cell": {"Ga": 12, "Ge": 5, "Se": 49, "Si": 16}, "shows_crystalline_order": false, "formation_energy_ev_per_atom": -0.395, "r2scan_gap_ev": 1.526, "r2scan_gap_without_tail_states_ev": 2.106, "hse06_gap_ev": 1.905, "hse06_gap_without_tail_states_ev": 2.572, "relaxation": {"converged": true, "steps": 24, "energy_change_ev": -5.894, "largest_force_left_ev_per_angstrom": 0.05}, "structure_from_the_learned_potential": {"cubic_cell_side_angstrom": 13.377, "positions_angstrom": {"Ga": [[11.003, 6.833, 9.345], [10.424, 4.33, 12.378], [1.521, 7.75, 5.578], [11.395, 8.529, 5.57], [0.361, 5.322, 2.893], [11.985, 2.524, 1.218], [6.767, 8.014, 1.164], [12.121, 4.976, 6.149], [2.741, 1.967, 8.277], [7.569, 1.76, 10.97], [0.248, 1.874, 4.501], [9.874, 3.256, 8.646]], "Ge": [[0.413, 10.995, 6.257], [5.552, 5.114, 4.088], [1.365, 8.258, 8.024], [11.334, 5.894, 2.689], [3.886, 3.347, 5.516]], "Se": [[8.969, 0.055, 5.554], [4.945, 12.079, 12.803], [13.004, 12.572, 11.103], [4.497, 8.519, 0.659], [9.99, 9.782, 11.749], [9.286, 13.355, 11.588], [2.922, 11.165, 6.245], [9.657, 10.029, 4.789], [10.11, 4.105, 1.465], [6.328, 9.71, 10.586], [6.069, 10.901, 4.649], [4.219, 1.315, 2.25], [11.855, 4.686, 8.535], [0.769, 2.917, 2.308], [12.573, 13.012, 4.833], [3.754, 8.034, 4.358], [4.863, 7.604, 7.652], [0.018, 9.259, 4.338], [0.853, 2.486, 9.563], [8.356, 3.664, 6.854], [8.679, 3.911, 10.702], [11.407, 0.206, 1.105], [1.672, 6.096, 9.148], [1.299, 7.087, 1.524], [10.464, 6.309, 5.019], [7.573, 7.282, 3.284], [2.204, 1.511, 5.904], [11.019, 0.963, 8.45], [4.448, 3.76, 7.986], [7.746, 0.227, 2.388], [7.938, 10.319, 1.318], [2.734, 11.292, 2.488], [11.49, 6.507, 11.826], [9.323, 10.943, 8.402], [7.251, 3.573, 3.165], [5.498, 2.37, 11.979], [12.266, 2.725, 12.089], [1.034, 5.339, 5.299], [11.456, 2.87, 5.077], [5.196, 5.997, 10.732], [3.292, 13.265, 9.775], [4.234, 5.045, 2.029], [5.639, 1.287, 5.62], [12.164, 8.541, 8.006], [7.153, 0.569, 8.761], [2.163, 1.27, 12.904], [8.481, 7.414, 8.967], [10.87, 8.176, 1.641], [7.893, 6.736, 12.833]], "Si": [[7.68, 1.554, 6.682], [6.519, 11.697, 2.577], [11.54, 0.518, 12.265], [6.202, 1.599, 3.363], [3.832, 10.422, 4.301], [1.358, 0.706, 10.856], [3.915, 5.889, 8.837], [11.028, 0.813, 6.089], [9.242, 13.027, 9.275], [3.457, 7.169, 2.133], [9.87, 7.796, 12.859], [8.523, 9.48, 10.014], [9.038, 8.956, 2.918], [4.096, 0.613, 11.883], [4.531, 12.462, 1.667], [6.161, 7.68, 9.541]]}}, "structure_relaxed_by_dft": {"cubic_cell_side_angstrom": 13.377, "positions_angstrom": {"Ga": [[12.68, 7.117, 10.011], [10.304, 3.786, 12.468], [1.351, 7.984, 5.557], [11.353, 8.603, 5.509], [13.197, 5.539, 2.675], [12.122, 2.035, 1.088], [6.596, 8.122, 1.23], [12.048, 5.258, 6.205], [3.693, 1.084, 8.569], [6.723, 2.003, 12.821], [0.374, 2.195, 4.399], [9.926, 3.573, 8.763]], "Ge": [[0.188, 11.153, 6.249], [5.35, 5.258, 4.218], [1.525, 8.539, 7.983], [10.658, 5.711, 2.218], [4.106, 3.455, 5.635]], "Se": [[9.131, 0.175, 5.689], [5.373, 12.278, 12.979], [12.709, 12.069, 10.764], [4.363, 8.511, 0.577], [10.313, 9.454, 11.627], [9.334, 13.275, 11.558], [2.694, 11.359, 6.157], [9.651, 10.239, 4.766], [10.017, 3.137, 1.411], [6.58, 9.851, 10.458], [5.88, 10.923, 4.726], [4.344, 1.465, 2.207], [11.999, 4.754, 8.535], [0.69, 3.008, 2.155], [12.655, 13.337, 4.866], [3.509, 8.212, 4.232], [5.035, 7.877, 7.475], [13.276, 9.54, 4.274], [1.2, 1.574, 9.227], [8.453, 3.743, 6.862], [8.674, 3.749, 10.773], [11.772, 13.035, 0.956], [1.86, 6.029, 8.547], [1.046, 7.221, 1.358], [10.335, 6.475, 5.097], [7.412, 7.548, 3.4], [2.117, 2.152, 5.988], [11.132, 1.193, 8.538], [4.78, 3.937, 7.917], [7.862, 0.261, 2.593], [7.808, 10.453, 1.356], [2.722, 11.469, 2.351], [11.418, 5.982, 12.782], [9.628, 11.078, 8.428], [7.156, 3.805, 3.26], [4.693, 2.039, 11.112], [12.317, 2.359, 11.966], [0.787, 5.611, 5.012], [11.498, 3.082, 5.04], [5.268, 6.24, 10.519], [3.117, 12.017, 10.172], [3.881, 5.124, 2.252], [5.691, 1.296, 5.622], [12.264, 8.682, 7.784], [7.213, 0.664, 8.813], [1.856, 0.389, 12.904], [8.589, 7.549, 8.789], [10.778, 8.568, 1.631], [7.784, 6.86, 12.931]], "Si": [[7.729, 1.618, 6.806], [6.499, 11.815, 2.748], [11.561, 0.114, 12.132], [6.312, 1.758, 3.367], [3.624, 10.581, 4.265], [1.267, 13.304, 10.689], [4.099, 6.037, 8.536], [11.123, 1.1, 6.151], [9.304, 13.182, 9.257], [3.174, 7.249, 2.055], [9.862, 7.672, 13.032], [8.775, 9.515, 9.924], [8.961, 9.134, 2.955], [3.829, 0.125, 11.82], [4.596, 12.601, 1.711], [6.361, 7.852, 9.337]]}}, "run_times": ["a learned potential's quench at 0.5 K/ps in LAMMPS, 4 melts to a run, 4 runs (400 atoms): 5,948 to 6,018 s each on 4 vCPUs (AMD EPYC).", "a learned potential's quench of 6 small cells in LAMMPS (82 atoms): 525 s on 4 vCPUs (AMD EPYC).", "r²SCAN-D3 relaxation, 6 runs (76 to 82 atoms): 85 to 558 s each on 16 vCPUs (AMD EPYC).", "r²SCAN-D3 single point, 6 runs (76 to 82 atoms): 11 to 19 s each on 16 vCPUs (AMD EPYC, Intel Xeon).", "HSE06 single point, 6 runs (76 to 82 atoms): 27 to 45 s each on 16 vCPUs (AMD EPYC, Intel Xeon)."]}